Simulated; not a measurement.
{"series": "Reactions of MoCl4 in the gas: abstraction at Mo–Cl", "what_changes": "the other molecule", "about": "These values are gathered from the members' own records, and the series may have further members that aren't given here. A pair of members is compared in the methods that have both. The methods disagree on it if two put it in opposite orders, each by more than any stated margin, and it's otherwise too close to tell if one is within that margin. Signs are counted likewise. A percentage is null where the mean size is within the margin. Agreement between methods doesn't show that they're right.", "quantities": [{"quantity": "the reaction's enthalpy at 298 K, in kJ/mol", "methods_and_checks": ["Single points in def2-TZVPD in PySCF, on ωB97X-D3(BJ) structures (or in a few cases ωB97X-V's) that the learned potential OrbMol-v2 proposed, with harmonic thermal terms. Each is one reaction of free molecules in the gas, which was listed by rule, and the pair may react faster in another way. Against measurements on small molecules, ωB97M-V missed three of our five marks. Its reaction enthalpies are off by 7 kJ/mol on average (8%) in 27 cases with no transition metal, which passed, and by 20 (24%) in 14 with one, which missed. Its 16 rates of abstraction are off threefold on average, which passed. Its 12 other rates are off twentyfold, and their changes between like cases by 106%, which missed. The worst are its only two of transition metals: Ti(NMe2)4 with NH3 is ten million times too slow, for no known reason, and Fe(CO)4 with H2, which changes spin, 20,000 times too fast. Its 20 activation energies are off by 7 kJ/mol (42%), which missed. In that order CCSD(T), which lacks that Ti case, is off by 6%, 16%, elevenfold, eightfold and 21%. Four more cases have no calculated rate. Nearly all the rates are of silanes and germanes, and none is of Mo, W, Ru, Rh or Ir, nor of an exchange between centres, a silylation, an addition to an oxo or a transfer of O."], "members": [{"member": "MoCl4 + CH3 → MoCl3 + CH3Cl (MoCl4 as a triplet) (MoCl3 as a quartet)", "ωB97M-V": -34.2, "PW6B95-D3(BJ)": -15.7, "PBE0-D3(BJ)": -16.4, "r²SCAN-D4": 15.9}, {"member": "MoCl4 + GeH3 → MoCl3 + GeH3Cl (MoCl4 as a triplet) (MoCl3 as a quartet)", "note": "Its own record has doubts.", "ωB97M-V": -87.3, "PW6B95-D3(BJ)": -70.0, "PBE0-D3(BJ)": -70.6, "r²SCAN-D4": -50.1}, {"member": "MoCl4 + H → MoCl3 + HCl (MoCl4 as a triplet) (MoCl3 as a quartet)", "note": "Its own record has doubts.", "ωB97M-V": -110.5, "PW6B95-D3(BJ)": -89.7, "PBE0-D3(BJ)": -88.4, "r²SCAN-D4": -75.2}, {"member": "MoCl4 + SiCl3 → MoCl3 + SiCl4 (MoCl4 as a triplet) (MoCl3 as a quartet)", "note": "Its own record has doubts.", "ωB97M-V": -143.4, "PW6B95-D3(BJ)": -111.0, "PBE0-D3(BJ)": -111.9, "r²SCAN-D4": -92.3}, {"member": "MoCl4 + SiH3 → MoCl3 + SiH3Cl (MoCl4 as a triplet) (MoCl3 as a quartet)", "note": "Its own record has doubts.", "ωB97M-V": -140.9, "PW6B95-D3(BJ)": -115.6, "PBE0-D3(BJ)": -112.5, "r²SCAN-D4": -92.6}], "agreement": {"margin": 4.0, "all methods": {"on_each_member's_sign": {"agree": 4, "disagree": 1}, "on_each_pair's_order": {"agree": 9, "disagree": 0, "too_close_to_tell": 1}}, "PW6B95-D3(BJ) against ωB97M-V": {"on_each_member's_sign": {"agree": 5, "disagree": 0}, "on_each_pair's_order": {"agree": 9, "disagree": 0, "too_close_to_tell": 1}, "mean_difference": 22.9, "mean_absolute_difference_as_percent_of_the_mean_size": 22.1, "mean_absolute_difference_in_changes_between_members_as_percent_of_their_mean_size": 13.6}, "PBE0-D3(BJ) against ωB97M-V": {"on_each_member's_sign": {"agree": 5, "disagree": 0}, "on_each_pair's_order": {"agree": 9, "disagree": 0, "too_close_to_tell": 1}, "mean_difference": 23.3, "mean_absolute_difference_as_percent_of_the_mean_size": 22.6, "mean_absolute_difference_in_changes_between_members_as_percent_of_their_mean_size": 14.8}, "r²SCAN-D4 against ωB97M-V": {"on_each_member's_sign": {"agree": 4, "disagree": 1}, "on_each_pair's_order": {"agree": 9, "disagree": 0, "too_close_to_tell": 1}, "mean_difference": 44.4, "mean_absolute_difference_as_percent_of_the_mean_size": 43.0, "mean_absolute_difference_in_changes_between_members_as_percent_of_their_mean_size": 16.4}}}, {"quantity": "the enthalpy of the fastest path's highest saddle over the free reactants at 298 K, in kJ/mol", "methods_and_checks": ["Single points in def2-TZVPD in PySCF, on ωB97X-D3(BJ) structures (or in a few cases ωB97X-V's) that the learned potential OrbMol-v2 proposed, with harmonic thermal terms. Each is one reaction of free molecules in the gas, which was listed by rule, and the pair may react faster in another way. Against measurements on small molecules, ωB97M-V missed three of our five marks. Its reaction enthalpies are off by 7 kJ/mol on average (8%) in 27 cases with no transition metal, which passed, and by 20 (24%) in 14 with one, which missed. Its 16 rates of abstraction are off threefold on average, which passed. Its 12 other rates are off twentyfold, and their changes between like cases by 106%, which missed. The worst are its only two of transition metals: Ti(NMe2)4 with NH3 is ten million times too slow, for no known reason, and Fe(CO)4 with H2, which changes spin, 20,000 times too fast. Its 20 activation energies are off by 7 kJ/mol (42%), which missed. In that order CCSD(T), which lacks that Ti case, is off by 6%, 16%, elevenfold, eightfold and 21%. Four more cases have no calculated rate. Nearly all the rates are of silanes and germanes, and none is of Mo, W, Ru, Rh or Ir, nor of an exchange between centres, a silylation, an addition to an oxo or a transfer of O."], "members": [{"member": "MoCl4 + CH3 → MoCl3 + CH3Cl (MoCl4 as a triplet) (MoCl3 as a quartet)", "ωB97M-V": 39.4, "PW6B95-D3(BJ)": 26.2, "PBE0-D3(BJ)": 23.6, "r²SCAN-D4": 22.3}, {"member": "MoCl4 + GeH3 → MoCl3 + GeH3Cl (MoCl4 as a triplet) (MoCl3 as a quartet)", "note": "Its own record has doubts.", "ωB97M-V": -30.7, "PW6B95-D3(BJ)": -30.7, "PBE0-D3(BJ)": -27.8, "r²SCAN-D4": -14.1}, {"member": "MoCl4 + H → MoCl3 + HCl (MoCl4 as a triplet) (MoCl3 as a quartet)", "note": "Its own record has doubts.", "ωB97M-V": -9.3, "PW6B95-D3(BJ)": -10.1, "PBE0-D3(BJ)": -12.0, "r²SCAN-D4": -16.2}, {"member": "MoCl4 + SiCl3 → MoCl3 + SiCl4 (MoCl4 as a triplet) (MoCl3 as a quartet)", "note": "Its own record has doubts.", "ωB97M-V": -26.9, "PW6B95-D3(BJ)": -21.1, "PBE0-D3(BJ)": -18.0, "r²SCAN-D4": -2.6}, {"member": "MoCl4 + SiH3 → MoCl3 + SiH3Cl (MoCl4 as a triplet) (MoCl3 as a quartet)", "note": "Its own record has doubts.", "ωB97M-V": -54.7, "PW6B95-D3(BJ)": -50.5, "PBE0-D3(BJ)": -46.1, "r²SCAN-D4": -31.2}], "agreement": {"margin": 4.0, "all methods": {"on_each_member's_sign": {"agree": 4, "disagree": 0, "too_close_to_tell": 1}, "on_each_pair's_order": {"agree": 7, "disagree": 1, "too_close_to_tell": 2}}, "PW6B95-D3(BJ) against ωB97M-V": {"on_each_member's_sign": {"agree": 5, "disagree": 0}, "on_each_pair's_order": {"agree": 9, "disagree": 0, "too_close_to_tell": 1}, "mean_difference": -0.8, "mean_absolute_difference_as_percent_of_the_mean_size": 14.9, "mean_absolute_difference_in_changes_between_members_as_percent_of_their_mean_size": 20.5}, "PBE0-D3(BJ) against ωB97M-V": {"on_each_member's_sign": {"agree": 5, "disagree": 0}, "on_each_pair's_order": {"agree": 9, "disagree": 0, "too_close_to_tell": 1}, "mean_difference": 0.38, "mean_absolute_difference_as_percent_of_the_mean_size": 24.2, "mean_absolute_difference_in_changes_between_members_as_percent_of_their_mean_size": 29.0}, "r²SCAN-D4 against ωB97M-V": {"on_each_member's_sign": {"agree": 4, "disagree": 0, "too_close_to_tell": 1}, "on_each_pair's_order": {"agree": 7, "disagree": 1, "too_close_to_tell": 2}, "mean_difference": 8.08, "mean_absolute_difference_as_percent_of_the_mean_size": 54.9, "mean_absolute_difference_in_changes_between_members_as_percent_of_their_mean_size": 54.0}}}]}